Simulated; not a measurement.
{"formula": "TeS2", "space_group": "C2", "property": "Raman spectrum", "method": {"name": "harmonic modes at Γ, from force constants by displacements in r²SCAN+rVV10, and Born charges and Raman tensors by perturbation theory in r²SCAN, with Placzek's formula for a powder's areas at 532 nm and 300 K, off resonance", "program": "The DFT code, with our own scripts for the modes, their symmetries and their areas", "known_error": "In our tests on 40 insulators, half of 110 measured Raman lines were met within 1.4%, and nine in ten within 7%; the line of largest area was the one that is measured strongest in 8 of 10 crystals (whose spectra we took from memory), and no efficiency was set against a measured one."}, "notes": ["Strongest means of largest area. Widths aren't calculated, and a narrow line may stand taller.", "Only a few kinds of bond are examined in naming a mode's motion, so it may also stretch others.", "Polar modes are given at their transverse frequencies, with only the Raman area that is scattered within about 15 cm⁻¹ of those. Their longitudinal and oblique waves scatter at other frequencies, and are left out of the lines, the total and the shares.", "The values leave out spin–orbit coupling.", "The remaining notes are on the crystal's structure and ground state.", "The gap in r²SCAN+rVV10 is typically 20 to 30% too narrow, by our tests."], "caution": "Some of these results are doubtful; see the notes after them.", "values": {"lines_allowed_by_symmetry": 6, "strongest_line_cm-1": 164, "strongest_line_percent_of_area": 42, "strongest_line_efficiency_1e-9_per_cm_per_sr": 21000, "total_efficiency_1e-9_per_cm_per_sr": 51000, "lines": [{"frequency_cm-1": 130, "symmetry": "B", "area_percent_of_strongest": 16, "kinetic_energy_and_motion": "S 71%, Te 29%; shifts S₂ groups"}, {"frequency_cm-1": 164, "symmetry": "A", "area_percent_of_strongest": 100, "kinetic_energy_and_motion": "S 71%, Te 29%; shifts S₂ groups"}, {"frequency_cm-1": 201, "symmetry": "B", "area_percent_of_strongest": 8, "kinetic_energy_and_motion": "S 84%, Te 16%"}, {"frequency_cm-1": 264, "symmetry": "B", "area_percent_of_strongest": 17, "kinetic_energy_and_motion": "S 78%, Te 22%; stretches Te–S"}, {"frequency_cm-1": 314, "symmetry": "A", "area_percent_of_strongest": 58, "kinetic_energy_and_motion": "S 96%; turns S₂ groups"}, {"frequency_cm-1": 413, "symmetry": "A", "area_percent_of_strongest": 40, "kinetic_energy_and_motion": "S 100%; stretches S–S"}], "optical_modes_by_where_symmetry_allows_them": {"Raman and infrared": "3A + 3B"}, "mean_electronic_permittivity": 8.96}, "structure": {"cell": {"a": 7.885, "b": 4.171, "c": 4.919, "beta": 89.94}, "sites": [["Te", "2a", 0, 0, 0], ["S", "4c", 0.097, 0.6262, 0.6438]], "relaxed_in": "r²SCAN+rVV10", "starting_structure": "a guess, made by putting other elements into another crystal's structure, and relaxing or resizing it with learned potentials"}, "ground_state": {"method": "r²SCAN+rVV10", "program": "dft", "energy_above_hull_meV_per_atom": 52, "magnetic_order": "none"}, "notes_on_the_results": {"notes": ["In the vibration at 164 cm⁻¹, with the largest move of an atom taken as 0.1 Å, the first-order changes of length include +0.06 Å for Te–S (2.47 Å long).", "With a least direct gap of only 1.67 eV in r²SCAN+rVV10, the Raman strengths are rough, and in our test a gap of 1.2 eV gave ZnO the wrong strongest line. They grow fast as a gap narrows, so any error in the gap shows in them, and a laser of 2.33 eV that is near the real gap, or above it, gives other strengths, by resonance.", "A separate calculation of its harmonic spectrum, by frozen waves, found no imaginary mode at its own wavevectors."]}, "run_times": {"this_property": ["r²SCAN+rVV10 finite-difference Γ-point phonons with their ground state (3 atoms, 200 k-points): 18 s on 16 vCPUs (AMD EPYC).", "r²SCAN DFPT permittivity and Born charges with their ground state (3 atoms, 200 k-points, 900-point k-mesh for the density and further k-points of its own for the field's response): 61 s on 4 vCPUs (AMD EPYC).", "r²SCAN DFPT Raman tensors and χ⁽²⁾ with their ground state (3 atoms, 180 k-points, 1,584-point k-mesh for the density and further k-points of its own for the field's response): 64 s on 16 vCPUs (AMD EPYC).", "Together these used 26 vCPU-minutes."]}}